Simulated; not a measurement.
{"formula": "SrAu2O2", "space_group": "I4_1/amd", "property": "band gap", "method": {"name": "HSE06, without phonons or spin–orbit coupling, but for the values that name the coupling", "program": "dft", "known_error": "In our tests on 150 semiconductors to which it gave 1 to 4 eV, HSE06 missed the measured gap by 0.3 eV on average, and was up to about 1 eV too narrow in ionic ones."}, "notes": ["The change that spin–orbit coupling makes to the gap is from HSE06 made self-consistent with it.", "In our tests on 16 gaps under 4 eV, HSE06 with the coupling was 0.2 eV narrower than measured on average, and it can be 1 eV narrower in an ionic crystal."], "structure": {"origin_choice": 2, "cell": {"a": 5.83, "c": 10.311}, "sites": [["Sr", "4a", 0, 0.75, 0.125], ["Au", "8d", 0, 0, 0.5], ["O", "8e", 0, 0.25, 0.1114]], "relaxed_in": "r²SCAN", "starting_structure": "a guess, made by putting other elements into a known structure and scaling its cell"}, "values": {"band_gap_eV": 2.22, "gap_type": "direct", "valence_top_at": "Γ", "conduction_bottom_at": "Γ", "least_direct_gap_eV": 2.22, "band_gap_with_spin_orbit_eV": 1.71, "least_direct_gap_with_spin_orbit_eV": 1.71}, "ground_state": {"method": "r²SCAN", "program": "dft", "energy_above_hull_meV_per_atom": 158, "band_gap_eV": 1.82, "band_gap_with_spin_orbit_eV": 1.36, "magnetic_order": "none"}, "run_times": {"this_property": ["HSE06 single point with band energies (10 atoms, 75 k-points, bands at 3 k-points): 14 s on 16 vCPUs (AMD EPYC).", "HSE06 single point (10 atoms, 3×3×3 k-mesh): 4 s on 16 vCPUs (AMD EPYC).", "HSE06+SOC single point (10 atoms, 3×3×3 k-mesh): 29 s on 16 vCPUs (AMD EPYC).", "Together these used 13 vCPU-minutes."]}}